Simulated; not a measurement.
{"material": "I4/m Nb₄N₅(100) on P-4m2 InGaSb₂(001) [zincblende (100)]", "family": "metals on semiconductors and insulators", "design": {"substrate": "InGaSb2", "film": "Nb4N5", "fit": 1}, "method": "One abrupt interface between two stoichiometric slabs in vacuum, at 0 K, with the film strained to the substrate. Indices are on the axes of each space group's standard setting. Each crystal was relaxed beforehand in r²SCAN+rVV10 in VASP. The learned potential PET-MAD ranked its faces and endings, and with D3 chose the arrangement, and but for magnetic metals and some other magnets set the film's thinning and inner displacements and each slab's far face, which DFT holds as they are. r²SCAN+rVV10 in our DFT code (PAW, 480 eV, dipole correction) relaxed up to 6 Å on each side of the interface, and the same atoms of each slab alone, for up to three pairs of endings. The values are those of the pair with the highest work of separation less the cost of its two cuts, which is the potential's less what the bare slabs gain in DFT. Band edges are those of the unstrained bulk crystals in HSE06, plus any spin–orbit shift from r²SCAN in VASP, lined up by the atoms' potentials in each slab's middle, and followed to the interface along any field there.", "check_against_measurements": {"summary": "The barriers were compared with published measurements on 249 pairs, whatever face was measured and with a pair's two barriers related by its measured gap, and were 0.45 eV off for electrons and 0.53 for holes (root mean square), with the largest misses on wide gaps. Their differences between two substrates under one metal beat predicting none, though for electrons only narrowly without the gaps of over 5 eV, but those between two metals on one substrate didn't: they were 0.44 eV off against 0.38, though 70% of those measured at 0.2 eV or more had the right sign. The works were compared with those of 62 pairs, mostly from liquid drops on ceramics or glass and then raised by 28% (the median by which the solid metals' calculated surface energies exceed their liquids' measured surface tensions), and were 0.76 J/m² too high on average, most of all on nitrides, SiC and diamond, and their differences were worse than predicting none (1.04 against 0.54 J/m²). The dipole is unchecked. Where two metals' barriers were calculated to differ by 0.65 eV or more, the measured difference was typically a third of that, so a ranking of metals is the calculation's, and may not hold in real contacts. The 25 electron barriers that were calculated at 0.6 eV or less, with 1.5 eV or more for holes, were 0.5 eV too low on average. About a fifth of the library was added after this comparison: most of its magnets, ordered alloys and semimetals, every crystal of over 24 atoms, and those with Pr, Nd or a noble gas. Eleven electron barriers with those metals, seven of them Cr's, were then 0.77 eV off, or 0.43 without Cr on BN, which was 2.2 eV too low. Three more were stopped unfinished.", "properties": {"electron barrier": {"bar": "missed, with an error in a change of substrate of 0.63 eV, against a bar of 0.40 and 1.31 for predicting no change", "least_change_taken_as_resolved": "0.65 eV"}, "hole barrier": {"bar": "missed, with an error in a change of substrate of 0.80 eV, against a bar of 0.40 and 1.71 for predicting no change", "least_change_taken_as_resolved": "0.8 eV"}}, "failed": {"a barrier's change between two metals on one substrate": "an error of 0.44 eV, against a bar of 0.40 and 0.38 for predicting no change", "work of separation": "an error in a change of 1.04 J/m², against a bar of 0.45 and 0.54 for predicting no change"}}, "warnings": ["Under this face, InGaSb₂'s ordered cell has planes with unlike shares of In and Ga, where a random alloy's are alike. So its bare levels and the values belong to this ordering and ending, and needn't be the alloy's.", "InGaSb₂ is a small ordered cell, which stands for a crystal whose mixed atoms are usually disordered. Its gap and band edges may differ from a random one's by a few tenths of an eV.", "Nothing tests how far the two crystals would react in time, or whether this interface could be grown. Other faces, endings or oxygen contents can give very different values."], "caution": "Some of these results are doubtful; see the notes after them.", "substrate": {"formula": "InGaSb2", "space_group": "P-4m2", "lattice_lengths_A": [4.445, 4.445, 6.388], "face": "(001)", "cells_in_the_ending": 2, "outer_planes_before_relaxing": "Ga, Sb₂ at 1.5 Å", "on_the_relaxed_bare_face": "each element's outermost atom lies at a depth of 0.0 Å for Sb, 0.0 Å for Ga and 1.8 Å for In", "hse06_gap_eV": 0.11, "r2scan_rvv10_gap_without_spin_orbit_coupling_eV": 0.06, "spin_orbit_coupling_included": true, "bare_ionisation_energy_eV": 4.37, "bare_electron_affinity_eV": 4.26}, "film": {"formula": "Nb4N5", "space_group": "I4/m", "lattice_lengths_A": [6.866, 6.866, 4.275], "face": "(100)", "cells_in_the_ending": 1, "outer_planes_before_relaxing": "NbN, NbN at 0.8 Å, NbN at 1.4 Å, NbN at 2.1 Å", "on_the_relaxed_bare_face": "each element's outermost atom lies at a depth of 0.0 Å for N and 0.4 Å for Nb", "note": "The lattice lengths are the unstrained crystal's, and the bare levels the strained film's.", "bare_work_function_eV": 3.15}, "fit": "4 cells of Nb₄N₅(100) on 6 of InGaSb₂(001), with [001] along [010], in 118.5 Å² and 240 atoms; the film is strained by +4.0% and −2.9% in the plane and +0.2% along its normal", "values": {"electron_barrier_eV": 0.02, "hole_barrier_eV": 0.09, "work_of_separation_J_per_m2": 1.3, "shortest_distance_across_A": 1.95, "interface_dipole_eV": -1.13}, "standard_errors": {"electron_barrier_eV": 0.2, "hole_barrier_eV": 0.2, "interface_dipole_eV": 0.2}, "definitions": {"electron_barrier_eV": "The substrate's conduction edge less the Fermi level.", "hole_barrier_eV": "The Fermi level less the substrate's valence edge.", "work_of_separation_J_per_m2": "The energy to part the interface into two relaxed slabs, with the film still strained.", "shortest_distance_across_A": "The shortest distance between an atom of the substrate and one of the film.", "interface_dipole_eV": "How far joining raises the film's levels against the substrate's, from where a common vacuum level puts them.", "standard_errors": "Rough allowances for tied endings, a field in a slab, charge in r²SCAN's bands or a semimetal's gap on the k-mesh. They aren't statistical, and leave out the method's own error."}, "search": ["the learned potential PET-MAD, with D3's dispersion, relaxed 48 placings of 6 pairs of endings, and has a work of separation of 1.28 J/m² for this one", "InGaSb₂(001) is made neutral by a partly filled outer plane, and ends, before relaxing and in 2 cells of its face, in Ga, Sb₂ at 1.5 Å", "Nb₄N₅ ends, before relaxing and in one cell of its face, in NbN, NbN at 0.8 Å, NbN at 1.4 Å, NbN at 2.1 Å", "InGaSb₂'s indices are on its ordered cell's axes, and its (001) is the (100) face of its parent zincblende"], "other_endings": ["in the same DFT with InGaSb₂ ending in In, Sb₂ at 1.7 Å, which ranks 0.06 J/m² behind: electron barrier −0.04 eV, hole barrier 0.16 eV, dipole −0.81 eV and work of separation 1.28 J/m², with a bare ionisation energy of 4.12 eV for InGaSb₂ and N–In nearest across (its joined cell's furthest atom, of In, moved 2.01 Å; less sure, for charge in r²SCAN's own bands, a negative barrier, a rearranged joined cell and a rearranged bare slab)", "in the same DFT with Nb₄N₅ ending in NbN, NbN at 0.8 Å, N at 1.5 Å, NbN at 2.2 Å, which ranks 0.29 J/m² behind: electron barrier 0.09 eV, hole barrier 0.02 eV, dipole −1.38 eV and work of separation 1.13 J/m², with a bare work function of 2.96 eV for Nb₄N₅ and N–Ga nearest across (its joined cell's furthest atom, of Ga, moved 1.56 Å; less sure, for charge in r²SCAN's own bands, a rearranged joined cell and a rearranged bare slab)"], "bonding": "shortest distance across 1.95 Å (N–Ga, the film's atom first); contacts within 1.17 times their covalent radii and 0.7 Å of both atoms' shortest: N–Ga 0.8 per nm² at 1.95 Å, Nb–Ga 3.4 per nm² at 2.77–3.06 Å, Nb–Sb 5.9 per nm² at 2.79–3.49 Å", "structure": {"cell_A": [[0.0, 8.889, 0.0], [-13.334, -4.445, 0.0], [0.0, 0.0, 51.2]], "symbols": "Ga Sb Sb In In Sb Sb Ga Ga Sb Sb In In Sb Sb Ga Ga Sb Sb In In Sb Sb Ga Ga Sb Sb In In Sb Sb Ga Ga Sb Sb In In Sb Sb Ga Ga Sb Sb In In Sb Sb Ga Ga Sb Sb In In Sb Sb Ga Ga Sb Sb In In Sb Sb Ga Ga Sb Sb In In Sb Sb Ga Ga Sb Sb In In Sb Sb Ga Ga Sb Sb In In Sb Sb Ga Ga Sb Sb In In Sb Sb Ga N N Nb N Nb Nb N Nb N N N Nb N Nb Nb N Nb N N N Nb N Nb Nb N Nb N N N Nb N Nb Nb N Nb N N N Nb N Nb Nb N Nb N N N Nb N Nb Nb N Nb N N N Nb N Nb Nb N Nb N N N Nb N Nb Nb N Nb N N N Nb N Nb Nb N Nb N N N Nb N Nb Nb N Nb N N N Nb N Nb Nb N Nb N N N Nb N Nb Nb N Nb N N N Nb N Nb Nb N Nb N N N Nb N Nb Nb N Nb N N N Nb N Nb Nb N Nb N N N Nb N Nb Nb N Nb N", "substrate_atoms": 96, "positions_from_the_learned_potential_A": [[-11.11, -2.22, 6.64], [-6.67, 4.73, 6.66], [-11.11, 4.17, 6.65], [-8.89, 0.0, 8.44], [-8.89, 4.45, 8.44], [-8.89, -2.22, 10.17], [-8.88, 2.23, 10.17], [-11.11, -2.22, 11.64], [-11.11, 2.22, 11.64], [-6.67, 4.44, 13.13], [-11.11, 4.44, 13.13], [-8.89, -0.0, 14.83], [-8.89, 4.44, 14.83], [-8.89, -2.22, 16.54], [-8.89, 2.22, 16.54], [-11.11, -2.22, 18.03], [-11.11, 2.22, 18.03], [-6.67, 4.44, 19.52], [-11.11, 4.44, 19.52], [-8.89, -0.0, 21.22], [-8.89, 4.44, 21.22], [-8.89, -2.22, 22.93], [-8.89, 2.22, 22.93], [-11.11, -2.22, 24.42], [-11.11, 2.22, 24.42], [-6.6, 4.45, 25.9], [-11.1, 4.43, 25.79], [-8.86, -0.4, 27.69], [-8.9, 4.11, 27.47], [-9.14, -2.75, 29.39], [-8.5, 1.92, 29.23], [-10.82, 2.46, 30.3], [-2.22, 6.67, 6.64], [-11.11, 0.28, 6.66], [-2.22, 4.17, 6.65], [-13.33, -4.44, 8.44], [-0.0, 4.45, 8.44], [-0.0, 6.67, 10.17], [-13.33, -2.22, 10.17], [-2.22, 6.67, 11.64], [-2.22, 2.22, 11.64], [-11.11, 0.0, 13.13], [-2.22, 4.44, 13.13], [0.0, 0.0, 14.83], [0.0, 4.44, 14.83], [0.0, 6.67, 16.54], [0.0, 2.22, 16.54], [-2.22, 6.67, 18.03], [-2.22, 2.22, 18.03], [-11.11, 0.0, 19.52], [-2.22, 4.44, 19.52], [0.0, 0.0, 21.22], [0.0, 4.44, 21.22], [0.0, 6.67, 22.93], [0.0, 2.22, 22.93], [-2.22, 6.67, 24.42], [-2.22, 2.22, 24.42], [-11.03, -0.02, 25.88], [-2.32, 4.49, 25.93], [-0.0, 0.11, 27.42], [-13.33, 0.1, 27.44], [-13.25, 2.35, 29.03], [-13.02, -2.1, 29.06], [-2.12, 1.6, 30.17], [-6.67, 2.22, 6.64], [-2.22, 0.28, 6.66], [-6.66, -0.28, 6.65], [-4.44, 4.45, 8.44], [-4.44, 0.0, 8.44], [-4.45, 2.23, 10.17], [-4.44, 6.67, 10.17], [-6.67, 2.22, 11.64], [-6.67, 6.67, 11.64], [-2.22, -0.0, 13.13], [-6.67, 0.0, 13.13], [-4.44, 4.44, 14.83], [-4.44, 0.0, 14.83], [-4.44, 2.22, 16.54], [-4.44, 6.67, 16.54], [-6.67, 2.22, 18.03], [-6.67, 6.67, 18.03], [-2.22, -0.0, 19.52], [-6.67, 0.0, 19.52], [-4.44, 4.44, 21.22], [-4.44, 0.0, 21.22], [-4.44, 2.22, 22.93], [-4.44, 6.67, 22.93], [-6.67, 2.22, 24.42], [-6.67, 6.67, 24.42], [-2.36, 0.03, 25.94], [-6.67, -0.04, 25.94], [-4.47, 4.66, 27.81], [-4.56, 0.12, 27.81], [-4.55, 2.45, 29.54], [-4.31, 6.96, 29.78], [-6.59, 5.42, 29.69], [-10.98, 2.7, 44.56], [-2.37, 4.92, 43.96], [-2.5, 7.11, 43.85], [-0.48, 7.14, 43.52], [-0.51, 4.89, 43.12], [-11.87, 2.7, 42.94], [-11.81, 0.47, 42.65], [-3.15, 4.9, 41.96], [-3.16, 7.12, 41.99], [-1.11, 4.9, 41.32], [-12.42, 2.69, 40.66], [-12.45, 0.46, 40.51], [-3.83, 4.91, 39.84], [-3.75, 2.69, 39.85], [-1.79, 4.9, 39.32], [-1.74, 7.13, 39.18], [-13.03, -1.75, 38.6], [-13.12, 0.46, 38.47], [-11.1, 2.68, 37.86], [-2.42, 4.9, 37.24], [-2.52, 7.11, 37.11], [-0.45, 7.15, 36.54], [-0.39, 4.93, 36.42], [-11.78, 2.64, 35.85], [-11.71, 0.44, 35.86], [-3.06, 4.95, 35.16], [-3.05, 7.15, 35.06], [-1.06, 4.92, 34.42], [-12.39, 2.68, 33.76], [-12.39, 0.46, 33.75], [-3.73, 4.89, 33.0], [-3.62, 2.71, 33.16], [-1.67, 4.98, 32.57], [-1.7, 7.1, 32.32], [-13.21, -1.73, 31.85], [-13.09, 0.38, 31.73], [-4.31, 2.7, 44.56], [-9.04, 0.47, 43.96], [-9.17, 2.66, 43.85], [-7.15, 2.69, 43.52], [-7.18, 0.45, 43.12], [-5.2, 2.7, 42.94], [-5.14, 0.47, 42.65], [-9.82, 0.46, 41.96], [-9.82, 2.68, 41.99], [-7.78, 0.45, 41.32], [-5.75, 2.69, 40.66], [-5.78, 0.46, 40.51], [-10.49, 0.46, 39.84], [-10.42, -1.75, 39.85], [-8.46, 0.45, 39.32], [-8.41, 2.69, 39.18], [-6.36, -1.75, 38.6], [-6.45, 0.46, 38.47], [-4.44, 2.68, 37.86], [-9.09, 0.45, 37.24], [-9.19, 2.66, 37.11], [-7.11, 2.71, 36.54], [-7.06, 0.5, 36.41], [-5.11, 2.65, 35.83], [-5.05, 0.44, 35.81], [-9.73, 0.57, 35.2], [-9.71, 2.73, 35.08], [-7.73, 0.49, 34.44], [-5.76, 2.7, 33.67], [-5.7, 0.6, 33.71], [-10.4, 0.46, 33.09], [-10.22, -1.81, 33.24], [-8.38, 0.51, 32.61], [-8.39, 2.75, 32.38], [-6.5, -1.59, 31.88], [-6.46, 0.45, 31.68], [-10.98, -1.74, 44.56], [-2.37, 0.47, 43.96], [-2.5, 2.66, 43.85], [-0.48, 2.69, 43.52], [-0.51, 0.45, 43.12], [-11.87, -1.74, 42.94], [-11.81, 4.91, 42.65], [-3.15, 0.46, 41.96], [-3.16, 2.68, 41.99], [-1.11, 0.45, 41.32], [-12.42, -1.76, 40.66], [-12.45, -3.98, 40.51], [-3.83, 0.46, 39.84], [-3.75, 7.13, 39.85], [-1.79, 0.45, 39.32], [-1.74, 2.69, 39.18], [-13.03, 2.7, 38.6], [-13.12, -3.98, 38.47], [-11.1, -1.76, 37.86], [-2.42, 0.45, 37.24], [-2.52, 2.66, 37.11], [-0.46, 2.7, 36.53], [-0.4, 0.52, 36.42], [-11.78, -1.81, 35.87], [-11.71, 4.89, 35.86], [-3.04, 0.51, 35.17], [-3.03, 2.72, 35.04], [-1.07, 0.49, 34.41], [-12.36, -1.76, 33.71], [-12.44, -3.98, 33.77], [-3.73, 0.44, 33.04], [-3.6, 7.05, 33.14], [-1.72, 0.25, 32.51], [-1.73, 2.74, 32.25], [-13.08, 2.68, 31.83], [-13.11, -4.0, 31.77], [-4.31, 7.15, 44.56], [-9.04, 4.92, 43.96], [-9.17, -1.78, 43.85], [-7.15, -1.75, 43.52], [-7.18, 4.89, 43.12], [-5.2, 7.15, 42.94], [-5.14, 4.91, 42.65], [-9.82, 4.9, 41.96], [-9.82, -1.77, 41.99], [-7.78, 4.9, 41.32], [-5.75, -1.76, 40.66], [-5.78, 4.9, 40.51], [-10.49, 4.91, 39.84], [-10.42, 2.69, 39.85], [-8.46, 4.9, 39.32], [-8.41, -1.76, 39.18], [-6.36, 2.7, 38.6], [-6.45, 4.91, 38.47], [-4.44, 7.13, 37.86], [-9.09, 4.9, 37.24], [-9.19, -1.78, 37.11], [-7.12, -1.74, 36.53], [-7.07, 4.95, 36.4], [-5.11, 7.1, 35.85], [-5.07, 4.9, 35.76], [-9.71, 4.93, 35.18], [-9.7, -1.72, 35.09], [-7.71, 4.94, 34.41], [-5.71, -1.74, 33.7], [-5.74, 4.82, 33.64], [-10.41, 4.95, 33.05], [-10.26, 2.78, 33.11], [-8.37, 4.98, 32.56], [-8.4, -1.67, 32.35], [-6.57, 2.55, 31.71], [-6.46, 4.96, 31.62]], "relaxed_positions_A": [[-11.11, -2.22, 6.64], [-6.67, 4.73, 6.66], [-11.11, 4.17, 6.65], [-8.89, 0.0, 8.44], [-8.89, 4.45, 8.44], [-8.89, -2.22, 10.17], [-8.88, 2.23, 10.17], [-11.11, -2.22, 11.64], [-11.11, 2.22, 11.64], [-6.67, 4.44, 13.13], [-11.11, 4.44, 13.13], [-8.89, 0.0, 14.83], [-8.89, 4.44, 14.83], [-8.89, -2.22, 16.54], [-8.89, 2.22, 16.54], [-11.11, -2.22, 18.03], [-11.11, 2.22, 18.03], [-6.67, 4.44, 19.52], [-11.11, 4.44, 19.52], [-8.89, 0.0, 21.22], [-8.89, 4.44, 21.22], [-8.89, -2.22, 22.93], [-8.89, 2.22, 22.93], [-11.11, -2.22, 24.42], [-11.11, 2.22, 24.42], [-6.59, 4.45, 25.9], [-11.11, 4.43, 25.8], [-8.87, -0.38, 27.73], [-8.89, 4.15, 27.45], [-9.11, -2.74, 29.4], [-8.53, 1.97, 29.26], [-10.87, 2.44, 30.34], [-2.22, 6.67, 6.64], [-11.11, 0.28, 6.66], [-2.22, 4.17, 6.65], [-13.33, -4.44, 8.44], [0.0, 4.45, 8.44], [-0.0, 6.67, 10.17], [-13.33, -2.22, 10.17], [-2.22, 6.67, 11.64], [-2.22, 2.22, 11.64], [-11.11, 0.0, 13.13], [-2.22, 4.44, 13.13], [0.0, 0.0, 14.83], [0.0, 4.44, 14.83], [0.0, 6.67, 16.54], [0.0, 2.22, 16.54], [-2.22, 6.67, 18.03], [-2.22, 2.22, 18.03], [-11.11, 0.0, 19.52], [-2.22, 4.44, 19.52], [0.0, 0.0, 21.22], [0.0, 4.44, 21.22], [0.0, 6.67, 22.93], [0.0, 2.22, 22.93], [-2.22, 6.67, 24.42], [-2.22, 2.22, 24.42], [-11.03, -0.01, 25.89], [-2.31, 4.49, 25.93], [0.01, 0.13, 27.45], [-13.33, 0.09, 27.45], [-13.26, 2.35, 29.05], [-13.06, -2.08, 29.09], [-2.16, 1.45, 30.08], [-6.67, 2.22, 6.64], [-2.22, 0.28, 6.66], [-6.66, -0.28, 6.65], [-4.44, 4.45, 8.44], [-4.44, 0.0, 8.44], [-4.45, 2.23, 10.17], [-4.44, 6.67, 10.17], [-6.67, 2.22, 11.64], [-6.67, 6.67, 11.64], [-2.22, 0.0, 13.13], [-6.67, 0.0, 13.13], [-4.44, 4.44, 14.83], [-4.44, 0.0, 14.83], [-4.44, 2.22, 16.54], [-4.44, 6.67, 16.54], [-6.67, 2.22, 18.03], [-6.67, 6.67, 18.03], [-2.22, 0.0, 19.52], [-6.67, 0.0, 19.52], [-4.44, 4.44, 21.22], [-4.44, 0.0, 21.22], [-4.44, 2.22, 22.93], [-4.44, 6.67, 22.93], [-6.67, 2.22, 24.42], [-6.67, 6.67, 24.42], [-2.35, 0.03, 25.96], [-6.69, -0.04, 25.95], [-4.45, 4.68, 27.81], [-4.58, 0.13, 27.82], [-4.57, 2.47, 29.54], [-4.3, 6.94, 29.77], [-6.57, 5.38, 29.78], [-11.0, 2.69, 44.58], [-2.4, 4.9, 43.99], [-2.52, 7.09, 43.88], [-0.5, 7.12, 43.55], [-0.53, 4.88, 43.15], [-11.89, 2.69, 42.97], [-11.83, 0.45, 42.68], [-3.18, 4.88, 41.98], [-3.18, 7.11, 42.02], [-1.14, 4.88, 41.34], [-12.44, 2.67, 40.68], [-12.47, 0.44, 40.53], [-3.85, 4.89, 39.87], [-3.78, 2.67, 39.88], [-1.81, 4.88, 39.35], [-1.76, 7.12, 39.2], [-13.05, -1.76, 38.63], [-13.14, 0.45, 38.5], [-11.13, 2.67, 37.88], [-2.45, 4.88, 37.27], [-2.54, 7.09, 37.14], [-0.51, 7.12, 36.57], [-0.41, 4.9, 36.46], [-11.81, 2.65, 35.96], [-11.74, 0.41, 35.79], [-3.08, 4.88, 35.1], [-3.11, 7.11, 35.1], [-1.04, 4.9, 34.44], [-12.38, 2.65, 33.75], [-12.4, 0.54, 33.64], [-3.82, 4.91, 32.92], [-3.64, 2.78, 33.19], [-1.76, 4.88, 32.62], [-1.77, 7.07, 32.32], [-13.25, -1.96, 31.89], [-13.15, 0.28, 31.83], [-4.34, 2.69, 44.58], [-9.06, 0.46, 43.99], [-9.19, 2.65, 43.88], [-7.17, 2.68, 43.55], [-7.2, 0.43, 43.15], [-5.22, 2.69, 42.97], [-5.17, 0.45, 42.68], [-9.84, 0.44, 41.98], [-9.85, 2.66, 42.02], [-7.8, 0.44, 41.34], [-5.77, 2.67, 40.68], [-5.8, 0.44, 40.53], [-10.52, 0.45, 39.87], [-10.44, -1.77, 39.88], [-8.48, 0.44, 39.35], [-8.43, 2.67, 39.2], [-6.38, -1.76, 38.63], [-6.47, 0.45, 38.5], [-4.46, 2.67, 37.88], [-9.11, 0.44, 37.27], [-9.21, 2.65, 37.14], [-7.15, 2.68, 36.57], [-7.06, 0.44, 36.46], [-5.14, 2.62, 35.93], [-5.06, 0.42, 35.8], [-9.75, 0.53, 35.26], [-9.76, 2.69, 35.1], [-7.75, 0.47, 34.51], [-5.75, 2.67, 33.69], [-5.8, 0.52, 33.71], [-10.44, 0.46, 33.14], [-10.24, -1.88, 33.26], [-8.37, 0.49, 32.63], [-8.43, 2.74, 32.39], [-6.53, -1.55, 31.86], [-6.43, 0.43, 31.6], [-11.0, -1.76, 44.58], [-2.4, 0.46, 43.99], [-2.52, 2.65, 43.88], [-0.5, 2.68, 43.55], [-0.53, 0.43, 43.15], [-11.89, -1.76, 42.97], [-11.83, 4.9, 42.68], [-3.18, 0.44, 41.98], [-3.18, 2.66, 42.02], [-1.14, 0.44, 41.34], [-12.44, -1.77, 40.68], [-12.47, -4.0, 40.53], [-3.85, 0.45, 39.87], [-3.78, 7.12, 39.88], [-1.81, 0.44, 39.35], [-1.76, 2.67, 39.2], [-13.05, 2.68, 38.63], [-13.14, -4.0, 38.5], [-11.13, -1.78, 37.88], [-2.45, 0.44, 37.27], [-2.54, 2.65, 37.14], [-0.5, 2.7, 36.55], [-0.39, 0.52, 36.47], [-11.84, -1.82, 35.94], [-11.71, 4.88, 35.81], [-3.04, 0.5, 35.23], [-3.07, 2.68, 35.07], [-1.11, 0.44, 34.51], [-12.35, -1.77, 33.72], [-12.52, -4.04, 33.77], [-3.79, 0.43, 33.14], [-3.6, 7.01, 33.19], [-1.74, 0.3, 32.56], [-1.8, 2.65, 32.26], [-13.19, 2.85, 31.8], [-13.09, -4.0, 31.66], [-4.34, 7.13, 44.58], [-9.06, 4.9, 43.99], [-9.19, -1.8, 43.88], [-7.17, -1.77, 43.55], [-7.2, 4.88, 43.15], [-5.22, 7.13, 42.97], [-5.17, 4.9, 42.68], [-9.84, 4.88, 41.98], [-9.85, -1.78, 42.02], [-7.8, 4.88, 41.34], [-5.77, -1.77, 40.68], [-5.8, 4.89, 40.53], [-10.52, 4.89, 39.87], [-10.44, 2.67, 39.88], [-8.48, 4.88, 39.35], [-8.43, -1.77, 39.2], [-6.38, 2.68, 38.63], [-6.47, 4.89, 38.5], [-4.46, 7.11, 37.88], [-9.11, 4.88, 37.27], [-9.21, -1.8, 37.14], [-7.18, -1.75, 36.54], [-7.08, 4.95, 36.44], [-5.17, 7.1, 35.93], [-5.08, 4.89, 35.73], [-9.72, 4.86, 35.13], [-9.76, -1.76, 35.12], [-7.71, 4.9, 34.45], [-5.71, -1.76, 33.69], [-5.76, 4.78, 33.63], [-10.51, 4.94, 33.02], [-10.28, 2.87, 33.13], [-8.46, 4.93, 32.59], [-8.43, -1.68, 32.37], [-6.59, 2.44, 31.7], [-6.52, 4.91, 31.68]], "largest_force_eV_per_A": 0.067}, "notes_on_the_results": {"known_limit": "Against measurements of liquid metals on crystals with a gap, this method's works of separation did worse than predicting no change. They are those of ideal, clean faces, and can be many times the measured ones, above all on diamond, SiC and nitrides. ", "warnings": ["InGaSb₂'s bare levels, and so the dipole, are those of its partly filled plane, and may be far from a real surface's. So may the line-up, where the crystals hardly bond.", "r²SCAN inverts InGaSb₂'s bands, at least with spin–orbit coupling, so its shifts are those of its p and s levels at Γ, which were told apart once beforehand. Its edges are less sure for that.", "The Fermi level has reached r²SCAN's own conduction band, whose carriers hold it back, so the barriers are less sure. The edges are read just behind the relaxed atoms.", "The joined cell has rearranged, moving an atom of Ga in InGaSb₂ by 1.6 Å, and another search could end elsewhere.", "Alone, the slab of InGaSb₂ has rearranged, moving an atom of Ga by 1.4 Å. Its bare levels are that slab's, and the work is measured against it."]}, "run_times": ["structure search with the learned potential PET-MAD and D3 (240 atoms): 460 s on 16 vCPUs (AMD EPYC).", "r²SCAN+rVV10 potentials and edges of a bulk crystal in our DFT code (4 atoms): 4 s on 16 vCPUs (AMD EPYC).", "HSE06 band edges of a bulk crystal in our DFT code (4 atoms): 6 s on 16 vCPUs (AMD EPYC).", "r²SCAN+rVV10 relaxation of a slab in our DFT code, 7 runs (96 to 240 atoms): 127 to 3,488 s each on 16 vCPUs (AMD EPYC, Intel Xeon).", "r²SCAN+rVV10 single point of a slab in our DFT code, 3 runs (240 atoms): 473 to 536 s each on 60 vCPUs (AMD EPYC).", "r²SCAN+rVV10 single point of a slab in our DFT code, 4 runs (96 to 144 atoms): 165 to 194 s each on 16 vCPUs (AMD EPYC)."]}